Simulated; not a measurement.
{"material": "amorphous La₃₇Si₃₆Sc₂₇ oxynitride with 31% N", "family": "silicate, aluminate and oxynitride glasses", "design": {"Al": 0, "Mg": 0, "Sr": 0, "La": 37, "Y": 0, "Sc": 27, "Ta": 0, "Ti": 0, "nitrogen": 31}, "nominal_atomic_percent": {"La": 15.07, "Si": 14.67, "Sc": 11.0, "O": 40.89, "N": 18.37}, "method": "One small cell of this glass, which a learned potential quenched from the melt. r²SCAN in the DFT code relaxed the atoms without spin, in a cell whose volume the potential had set, and HSE06 was run on the result. A gap lies between a cell's highest filled and lowest empty levels at Γ, so tail and defect states count. The formation energy is from the elements' crystals and O₂ and N₂ molecules, with no correction. The quench is many orders of magnitude faster than any real melt's, and the glass has no hydrogen or pores, so a deposited film may be denser or lighter. This composition may crystallise, unmix or lose nitrogen when it is really melted.", "check_against_measurements": "None of these values has been checked against measurements.", "atoms_in_the_cell": {"La": 12, "N": 15, "O": 33, "Sc": 9, "Si": 12}, "shows_crystalline_order": false, "formation_energy_ev_per_atom": -2.783, "r2scan_gap_ev": 3.038, "hse06_gap_ev": 3.928, "relaxation": {"converged": true, "steps": 9, "energy_change_ev": -0.221, "largest_force_left_ev_per_angstrom": 0.033}, "structure_from_the_learned_potential": {"cubic_cell_side_angstrom": 10.437, "positions_angstrom": {"La": [[9.472, 0.396, 2.936], [4.532, 1.462, 7.175], [7.08, 3.684, 3.689], [0.246, 4.005, 2.057], [4.803, 7.341, 2.876], [5.144, 7.884, 6.883], [8.242, 0.844, 7.291], [1.042, 2.395, 5.369], [1.518, 9.486, 8.3], [6.64, 5.763, 9.964], [1.305, 6.534, 4.363], [2.787, 5.099, 8.01]], "N": [[2.972, 3.532, 6.319], [8.442, 10.157, 10.354], [6.052, 10.151, 6.572], [3.809, 5.715, 0.113], [8.372, 10.04, 5.043], [5.723, 3.733, 5.75], [4.094, 1.012, 2.132], [9.311, 6.843, 9.982], [2.676, 3.321, 1.359], [5.883, 9.56, 1.59], [0.538, 9.901, 4.869], [0.194, 1.179, 8.87], [7.833, 4.703, 7.901], [0.51, 4.359, 9.84], [9.671, 9.207, 7.401]], "O": [[9.51, 2.614, 6.596], [6.79, 1.69, 1.817], [7.317, 7.427, 7.539], [1.069, 4.399, 4.186], [6.601, 5.991, 2.499], [9.575, 7.543, 5.183], [0.56, 9.302, 1.854], [8.388, 2.316, 9.687], [1.536, 7.011, 9.662], [6.767, 8.09, 10.18], [3.304, 8.226, 1.055], [1.798, 1.594, 3.183], [2.963, 9.039, 3.845], [5.231, 5.353, 7.934], [5.442, 3.722, 0.431], [6.184, 2.767, 8.17], [2.668, 0.209, 6.261], [3.895, 5.747, 4.811], [5.344, 0.669, 9.343], [2.527, 0.173, 10.333], [9.165, 2.716, 3.399], [6.087, 0.528, 3.993], [1.628, 6.454, 1.805], [2.215, 8.081, 6.154], [0.119, 5.774, 7.668], [6.281, 8.288, 4.519], [8.325, 8.508, 2.057], [9.673, 6.199, 2.735], [7.936, 5.453, 4.951], [3.326, 3.225, 9.307], [10.358, 1.673, 0.989], [3.86, 8.644, 8.578], [4.045, 3.227, 3.76]], "Sc": [[9.542, 3.562, 8.373], [8.049, 6.954, 3.64], [1.703, 2.09, 10.113], [8.465, 8.394, 8.88], [4.424, 9.626, 10.234], [10.135, 7.575, 1.369], [8.655, 6.167, 6.671], [6.397, 2.06, 10.204], [2.39, 10.06, 2.038]], "Si": [[9.481, 1.108, 10.136], [0.154, 5.947, 9.344], [6.303, 4.185, 7.311], [7.353, 9.16, 0.872], [4.118, 4.123, 5.194], [9.682, 9.133, 5.691], [2.139, 9.463, 5.225], [5.687, 0.606, 2.396], [2.611, 6.803, 0.539], [3.193, 2.336, 2.644], [6.693, 9.837, 5.041], [3.82, 4.011, 0.296]]}}, "structure_relaxed_by_dft": {"cubic_cell_side_angstrom": 10.437, "positions_angstrom": {"La": [[9.487, 0.416, 2.932], [4.477, 1.462, 7.257], [7.079, 3.649, 3.702], [0.257, 4.022, 2.032], [4.799, 7.289, 2.911], [5.115, 7.957, 6.916], [8.211, 0.83, 7.281], [1.046, 2.37, 5.352], [1.508, 9.489, 8.37], [6.65, 5.804, 9.868], [1.256, 6.541, 4.366], [2.786, 5.1, 8.013]], "N": [[2.975, 3.513, 6.346], [8.507, 10.133, 10.354], [6.021, 10.144, 6.539], [3.762, 5.73, 0.096], [8.368, 10.055, 5.044], [5.715, 3.67, 5.757], [4.108, 0.964, 2.073], [9.316, 6.81, 9.968], [2.685, 3.335, 1.393], [5.923, 9.559, 1.591], [0.553, 9.817, 4.835], [0.191, 1.244, 8.866], [7.831, 4.655, 7.886], [0.561, 4.359, 9.722], [9.655, 9.21, 7.39]], "O": [[9.556, 2.589, 6.6], [6.796, 1.721, 1.826], [7.304, 7.358, 7.609], [1.079, 4.4, 4.16], [6.596, 5.987, 2.517], [9.516, 7.532, 5.197], [0.577, 9.302, 1.812], [8.381, 2.317, 9.698], [1.525, 7.063, 9.657], [6.817, 8.1, 10.173], [3.294, 8.248, 1.057], [1.821, 1.515, 3.147], [2.997, 9.016, 3.889], [5.234, 5.364, 7.879], [5.431, 3.775, 0.464], [6.124, 2.794, 8.219], [2.639, 0.234, 6.243], [3.909, 5.686, 4.745], [5.415, 0.682, 9.403], [2.504, 0.24, 10.294], [9.199, 2.705, 3.428], [6.108, 0.534, 3.972], [1.598, 6.461, 1.783], [2.27, 8.074, 6.205], [0.122, 5.852, 7.614], [6.307, 8.273, 4.505], [8.351, 8.493, 2.056], [9.681, 6.201, 2.737], [7.908, 5.451, 4.952], [3.331, 3.225, 9.334], [10.342, 1.712, 0.977], [3.876, 8.797, 8.614], [4.031, 3.136, 3.787]], "Sc": [[9.544, 3.505, 8.383], [8.042, 6.95, 3.649], [1.665, 2.122, 10.107], [8.483, 8.385, 8.87], [4.393, 9.748, 10.319], [10.119, 7.579, 1.356], [8.63, 6.135, 6.673], [6.389, 2.124, 10.228], [2.364, 10.023, 2.126]], "Si": [[9.487, 1.115, 10.128], [0.168, 5.958, 9.288], [6.287, 4.162, 7.305], [7.385, 9.158, 0.872], [4.11, 4.076, 5.186], [9.671, 9.124, 5.677], [2.149, 9.434, 5.262], [5.712, 0.605, 2.378], [2.589, 6.837, 0.537], [3.212, 2.29, 2.618], [6.684, 9.833, 5.014], [3.81, 4.034, 0.316]]}}, "run_times": ["a learned potential's quench at 7 K/ps in LAMMPS, 4 melts to a run, 4 runs (400 atoms): 3,536 to 3,574 s each on 4 vCPUs (AMD EPYC).", "a learned potential's quench of 6 small cells in LAMMPS (81 atoms): 215 s on 4 vCPUs (AMD EPYC).", "r²SCAN relaxation, 6 runs (76 to 81 atoms): 52 to 103 s each on 16 vCPUs (AMD EPYC, Intel Xeon).", "r²SCAN single point, 6 runs (76 to 81 atoms): 6 to 14 s each on 16 vCPUs (AMD EPYC).", "HSE06 single point, 6 runs (76 to 81 atoms): 17 to 33 s each on 16 vCPUs (AMD EPYC, Intel Xeon)."]}